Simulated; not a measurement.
{"material": "P2₁/m TaSe₃(10-1) on I4₁/a SrAu₂O₄(100)", "family": "metals on semiconductors and insulators", "design": {"substrate": "SrAu2O4", "film": "TaSe3", "fit": 1}, "method": "One abrupt interface between two stoichiometric slabs in vacuum, at 0 K, with the film strained to the substrate. Indices are on the axes of each space group's standard setting. Each crystal was relaxed beforehand in r²SCAN+rVV10 in VASP. The learned potential PET-MAD ranked its faces and endings, and with D3 chose the arrangement, and but for magnetic metals and some other magnets set the film's thinning and inner displacements and each slab's far face, which DFT holds as they are. r²SCAN+rVV10 in our DFT code (PAW, 480 eV, dipole correction) relaxed up to 6 Å on each side of the interface, and the same atoms of each slab alone, for up to three pairs of endings. The values are those of the pair with the highest work of separation less the cost of its two cuts, which is the potential's less what the bare slabs gain in DFT. Band edges are those of the unstrained bulk crystals in HSE06, plus any spin–orbit shift from r²SCAN in VASP, lined up by the atoms' potentials in each slab's middle, and followed to the interface along any field there.", "check_against_measurements": {"summary": "The barriers were compared with published measurements on 249 pairs, whatever face was measured and with a pair's two barriers related by its measured gap, and were 0.45 eV off for electrons and 0.53 for holes (root mean square), with the largest misses on wide gaps. Their differences between two substrates under one metal beat predicting none, though for electrons only narrowly without the gaps of over 5 eV, but those between two metals on one substrate didn't: they were 0.44 eV off against 0.38, though 70% of those measured at 0.2 eV or more had the right sign. The works were compared with those of 62 pairs, mostly from liquid drops on ceramics or glass and then raised by 28% (the median by which the solid metals' calculated surface energies exceed their liquids' measured surface tensions), and were 0.76 J/m² too high on average, most of all on nitrides, SiC and diamond, and their differences were worse than predicting none (1.04 against 0.54 J/m²). The dipole is unchecked. Where two metals' barriers were calculated to differ by 0.65 eV or more, the measured difference was typically a third of that, so a ranking of metals is the calculation's, and may not hold in real contacts. The 25 electron barriers that were calculated at 0.6 eV or less, with 1.5 eV or more for holes, were 0.5 eV too low on average. About a fifth of the library was added after this comparison: most of its magnets, ordered alloys and semimetals, every crystal of over 24 atoms, and those with Pr, Nd or a noble gas. Eleven electron barriers with those metals, seven of them Cr's, were then 0.77 eV off, or 0.43 without Cr on BN, which was 2.2 eV too low. Three more were stopped unfinished.", "properties": {"electron barrier": {"bar": "missed, with an error in a change of substrate of 0.63 eV, against a bar of 0.40 and 1.31 for predicting no change", "least_change_taken_as_resolved": "0.65 eV"}, "hole barrier": {"bar": "missed, with an error in a change of substrate of 0.80 eV, against a bar of 0.40 and 1.71 for predicting no change", "least_change_taken_as_resolved": "0.8 eV"}}, "failed": {"a barrier's change between two metals on one substrate": "an error of 0.44 eV, against a bar of 0.40 and 0.38 for predicting no change", "work of separation": "an error in a change of 1.04 J/m², against a bar of 0.45 and 0.54 for predicting no change"}}, "known_limit": "Against measurements of liquid metals on crystals with a gap, this method's works of separation did worse than predicting no change. They are those of ideal, clean faces, and can be many times the measured ones, above all on diamond, SiC and nitrides. Our DFT code often warns that a k-mesh, which is shifted off Γ, lacks the crystal's symmetry. For 107 bulk crystals with that warning, the HSE06 gaps were within 0.1 eV of VASP's. Its effect on the slabs is untested.", "warnings": ["Nothing tests how far the two crystals would react in time, or whether this interface could be grown. Other faces, endings or oxygen contents can give very different values."], "caution": "Some of these results are doubtful; see the notes after them.", "substrate": {"formula": "SrAu2O4", "space_group": "I4_1/a", "lattice_lengths_A": [6.176, 6.176, 10.201], "face": "(100)", "cells_in_the_ending": 1, "outer_planes_before_relaxing": "AuO, O at 0.4 Å, O₂ at 0.8 Å, Sr₂Au₂ at 1.7 Å (the cut goes through a plane of Au₂O₂, and leaves it partly filled, with AuO)", "on_the_relaxed_bare_face": "each element's outermost atom lies at a depth of 0.0 Å for O, 0.3 Å for Au and 1.7 Å for Sr", "hse06_gap_eV": 3.13, "r2scan_rvv10_gap_without_spin_orbit_coupling_eV": 1.93, "spin_orbit_coupling_included": true, "bare_ionisation_energy_eV": 7.4, "bare_electron_affinity_eV": 4.27}, "film": {"formula": "TaSe3", "space_group": "P2_1/m", "lattice_lengths_A": [9.876, 3.516, 10.539], "face": "(10-1)", "cells_in_the_ending": 1, "outer_planes_before_relaxing": "Se, Se at 0.4 Å, Se at 1.1 Å, Ta at 1.7 Å", "on_the_relaxed_bare_face": "each element's outermost atom lies at a depth of 0.0 Å for Se and 1.7 Å for Ta", "note": "The lattice lengths are the unstrained crystal's, and the bare levels the strained film's.", "bare_work_function_eV": 5.15}, "fit": "3 cells of TaSe₃(10-1) on 2 of SrAu₂O₄(100), with [010] along [001], in 126.0 Å² and 264 atoms; the film is strained by +1.2% and −3.3% in the plane and +1.0% along its normal", "values": {"electron_barrier_eV": 1.64, "hole_barrier_eV": 1.49, "work_of_separation_J_per_m2": 0.46, "shortest_distance_across_A": 2.39, "interface_dipole_eV": -0.75}, "standard_errors": {}, "definitions": {"electron_barrier_eV": "The substrate's conduction edge less the Fermi level.", "hole_barrier_eV": "The Fermi level less the substrate's valence edge.", "work_of_separation_J_per_m2": "The energy to part the interface into two relaxed slabs, with the film still strained.", "shortest_distance_across_A": "The shortest distance between an atom of the substrate and one of the film.", "interface_dipole_eV": "How far joining raises the film's levels against the substrate's, from where a common vacuum level puts them."}, "search": ["the learned potential PET-MAD, with D3's dispersion, relaxed 32 placings, and has a work of separation of 0.51 J/m² for this one", "SrAu₂O₄ ends, before relaxing and in one cell of its face, in AuO, O at 0.4 Å, O₂ at 0.8 Å, Sr₂Au₂ at 1.7 Å (the cut goes through a plane of Au₂O₂, and leaves it partly filled, with AuO)", "TaSe₃ ends, before relaxing and in one cell of its face, in Se, Se at 0.4 Å, Se at 1.1 Å, Ta at 1.7 Å"], "other_endings": [], "bonding": "shortest distance across 2.39 Å (Se–O, the film's atom first); contacts within 1.17 times their covalent radii and 0.7 Å of both atoms' shortest: Se–Au 3.2 per nm² at 2.45–2.97 Å, Se–Sr 1.6 per nm² at 3.42–3.62 Å", "structure": {"cell_A": [[0.0, 10.201, 0.0], [-12.351, 0.0, 0.0], [0.0, 0.0, 50.4]], "symbols": "O Au O O O Sr Sr Au Au O O O O Au Au O O O O Sr Sr Au Au O O O O Au Au O O O O Sr Sr Au Au O O O O Au Au O O O O Sr Sr Au Au O O O O Au Au O O O O Sr Sr Au Au O O O O Au Au O O O O Sr Sr Au Au O O O Au O O Au O O O Sr Sr Au Au O O O O Au Au O O O O Sr Sr Au Au O O O O Au Au O O O O Sr Sr Au Au O O O O Au Au O O O O Sr Sr Au Au O O O O Au Au O O O O Sr Sr Au Au O O O O Au Au O O O O Sr Sr Au Au O O O Au O Se Se Se Ta Se Se Ta Se Se Ta Se Se Ta Se Se Se Se Se Se Ta Se Se Ta Se Se Ta Se Se Ta Se Se Se Se Se Se Ta Se Se Ta Se Se Ta Se Se Ta Se Se Se Se Se Se Ta Se Se Ta Se Se Ta Se Se Ta Se Se Se Se Se Se Ta Se Se Ta Se Se Ta Se Se Ta Se Se Se Se Se Se Ta Se Se Ta Se Se Ta Se Se Ta Se Se Se", "substrate_atoms": 168, "positions_from_the_learned_potential_A": [[-5.26, 8.0, 7.67], [-6.32, 6.37, 7.91], [-0.87, 4.56, 8.12], [-1.85, 7.29, 8.32], [-4.93, 0.52, 8.66], [-6.24, 2.44, 9.28], [-2.92, 5.22, 9.36], [-4.63, 8.92, 9.32], [-1.59, 8.95, 9.36], [-1.43, 0.52, 10.24], [-4.35, 7.11, 10.23], [-5.18, 4.58, 10.61], [-2.19, 3.06, 10.63], [-3.16, 1.29, 10.84], [-6.09, 6.35, 10.86], [-0.83, 8.12, 11.11], [-4.01, 9.7, 11.08], [-4.9, 2.07, 11.46], [-1.69, 5.6, 11.49], [-3.09, 7.67, 12.41], [-6.18, 0.02, 12.38], [-1.54, 3.82, 12.39], [-4.63, 3.82, 12.39], [-4.43, 5.6, 13.32], [-1.34, 2.05, 13.32], [-2.17, 9.7, 13.73], [-5.25, 8.15, 13.73], [-6.18, 6.38, 13.94], [-3.09, 1.28, 13.94], [-4.01, 3.05, 14.14], [-0.92, 4.6, 14.14], [-1.75, 7.15, 14.56], [-4.84, 0.5, 14.56], [-6.18, 2.55, 15.48], [-3.09, 5.1, 15.48], [-4.63, 8.93, 15.48], [-1.54, 8.93, 15.48], [-1.34, 0.5, 16.4], [-4.43, 7.15, 16.4], [-5.25, 4.6, 16.82], [-2.17, 3.05, 16.82], [-3.09, 1.28, 17.03], [-6.18, 6.38, 17.03], [-0.92, 8.15, 17.23], [-4.01, 9.7, 17.23], [-4.84, 2.05, 17.65], [-1.75, 5.6, 17.65], [-3.09, 7.65, 18.57], [-6.18, 0.0, 18.57], [-1.54, 3.83, 18.57], [-4.63, 3.83, 18.57], [-4.43, 5.6, 19.49], [-1.34, 2.05, 19.49], [-2.17, 9.7, 19.91], [-5.25, 8.15, 19.91], [-6.18, 6.38, 20.11], [-3.09, 1.28, 20.11], [-4.01, 3.05, 20.32], [-0.92, 4.6, 20.32], [-1.74, 7.16, 20.73], [-4.85, 0.51, 20.7], [-6.17, 2.56, 21.64], [-3.06, 5.15, 21.68], [-4.63, 8.95, 21.64], [-1.55, 8.92, 21.66], [-1.38, 0.52, 22.53], [-4.38, 7.2, 22.57], [-5.23, 4.64, 22.93], [-2.19, 3.1, 22.98], [-3.14, 1.31, 23.15], [-12.35, 6.39, 23.28], [-0.95, 8.16, 23.43], [-4.05, 9.73, 23.38], [-4.88, 2.05, 23.79], [-1.72, 5.67, 23.99], [-3.13, 7.57, 24.78], [-6.27, 0.04, 24.69], [-1.64, 3.85, 24.8], [-4.68, 3.88, 24.71], [-4.5, 5.67, 25.47], [-1.54, 1.99, 25.41], [-2.41, 9.6, 25.91], [-3.25, 1.19, 26.17], [-4.13, 2.99, 26.39], [-11.44, 8.0, 7.67], [-0.14, 6.37, 7.91], [-7.04, 4.56, 8.12], [-8.02, 7.29, 8.32], [-11.1, 0.52, 8.66], [-0.06, 2.44, 9.28], [-9.1, 5.22, 9.36], [-10.8, 8.92, 9.32], [-7.77, 8.95, 9.36], [-7.6, 0.52, 10.24], [-10.53, 7.11, 10.23], [-11.35, 4.58, 10.61], [-8.37, 3.06, 10.63], [-9.33, 1.29, 10.84], [-12.27, 6.35, 10.86], [-7.01, 8.12, 11.11], [-10.19, 9.7, 11.08], [-11.07, 2.07, 11.46], [-7.87, 5.6, 11.49], [-9.27, 7.67, 12.41], [-12.35, 0.02, 12.38], [-7.71, 3.82, 12.39], [-10.81, 3.82, 12.39], [-10.6, 5.6, 13.32], [-7.52, 2.05, 13.32], [-8.34, 9.7, 13.73], [-11.43, 8.15, 13.73], [0.0, 6.38, 13.94], [-9.26, 1.28, 13.94], [-10.19, 3.05, 14.14], [-7.1, 4.6, 14.14], [-7.92, 7.15, 14.56], [-11.01, 0.5, 14.56], [0.0, 2.55, 15.48], [-9.26, 5.1, 15.48], [-10.81, 8.93, 15.48], [-7.72, 8.93, 15.48], [-7.52, 0.5, 16.4], [-10.6, 7.15, 16.4], [-11.43, 4.6, 16.82], [-8.34, 3.05, 16.82], [-9.26, 1.28, 17.03], [0.0, 6.38, 17.03], [-7.1, 8.15, 17.23], [-10.19, 9.7, 17.23], [-11.01, 2.05, 17.65], [-7.92, 5.6, 17.65], [-9.26, 7.65, 18.57], [0.0, 0.0, 18.57], [-7.72, 3.83, 18.57], [-10.81, 3.83, 18.57], [-10.6, 5.6, 19.49], [-7.52, 2.05, 19.49], [-8.34, 9.7, 19.91], [-11.43, 8.15, 19.91], [0.0, 6.38, 20.11], [-9.26, 1.28, 20.11], [-10.19, 3.05, 20.32], [-7.1, 4.6, 20.32], [-7.93, 7.15, 20.72], [-11.01, 0.49, 20.73], [-12.35, 2.55, 21.66], [-9.27, 5.13, 21.68], [-10.82, 8.92, 21.67], [-7.73, 8.91, 21.66], [-7.55, 0.48, 22.57], [-10.61, 7.16, 22.59], [-11.52, 4.6, 22.98], [-8.41, 3.01, 22.92], [-9.31, 1.23, 23.21], [-6.11, 6.4, 23.2], [-7.08, 8.15, 23.41], [-10.26, 9.67, 23.44], [-11.03, 2.02, 23.84], [-7.82, 5.59, 23.84], [-9.18, 7.64, 24.77], [-0.23, 0.04, 24.67], [-7.56, 3.77, 24.64], [-10.68, 3.87, 24.63], [-10.51, 5.69, 25.36], [-7.27, 2.03, 25.51], [-8.3, 9.63, 26.06], [-8.98, 1.29, 26.29], [-9.54, 3.25, 26.2], [-9.32, 2.56, 42.73], [-6.82, 2.57, 42.28], [-4.19, 2.58, 41.54], [-8.38, 4.26, 40.99], [-11.11, 4.26, 40.61], [-1.48, 2.57, 40.52], [-3.33, 4.27, 39.76], [-6.17, 4.27, 39.39], [-8.87, 2.56, 39.05], [-11.7, 2.56, 38.67], [-1.2, 4.27, 37.9], [-3.93, 2.58, 37.84], [-6.65, 2.58, 37.44], [-10.83, 4.25, 36.9], [-8.19, 4.25, 36.15], [-5.72, 4.31, 35.7], [-2.59, 2.51, 34.49], [-0.1, 2.57, 34.04], [-9.83, 2.58, 33.3], [-1.65, 4.25, 32.75], [-4.38, 4.24, 32.36], [-7.1, 2.5, 32.16], [-8.95, 4.28, 31.52], [-11.77, 4.27, 31.14], [-2.11, 2.58, 30.78], [-4.93, 2.61, 30.38], [-6.83, 4.28, 29.67], [-9.48, 2.54, 29.61], [-12.18, 2.57, 29.17], [-4.11, 4.27, 28.63], [-1.36, 4.26, 27.68], [-11.26, 4.3, 27.51], [-9.32, 9.36, 42.73], [-6.82, 9.37, 42.28], [-4.19, 9.38, 41.54], [-8.38, 0.86, 40.99], [-11.11, 0.86, 40.61], [-1.48, 9.37, 40.52], [-3.33, 0.87, 39.76], [-6.17, 0.87, 39.39], [-8.87, 9.36, 39.05], [-11.7, 9.36, 38.67], [-1.2, 0.87, 37.9], [-3.93, 9.38, 37.84], [-6.65, 9.38, 37.44], [-10.83, 0.85, 36.9], [-8.19, 0.85, 36.15], [-5.72, 0.91, 35.7], [-2.59, 9.31, 34.49], [-0.1, 9.37, 34.04], [-9.83, 9.38, 33.3], [-1.65, 0.85, 32.75], [-4.36, 0.85, 32.28], [-7.09, 9.42, 32.17], [-9.02, 0.87, 31.58], [-11.75, 0.87, 31.16], [-2.1, 9.33, 30.82], [-4.92, 9.29, 30.4], [-6.56, 0.85, 29.2], [-9.46, 9.4, 29.61], [-12.15, 9.37, 29.2], [-4.22, 0.81, 28.55], [-1.44, 0.83, 28.3], [-11.15, 0.87, 27.37], [-9.32, 5.96, 42.73], [-6.82, 5.97, 42.28], [-4.19, 5.98, 41.54], [-8.38, 7.66, 40.99], [-11.11, 7.66, 40.61], [-1.48, 5.97, 40.52], [-3.33, 7.67, 39.76], [-6.17, 7.67, 39.39], [-8.87, 5.96, 39.05], [-11.7, 5.96, 38.67], [-1.2, 7.67, 37.9], [-3.93, 5.98, 37.84], [-6.65, 5.98, 37.44], [-10.83, 7.65, 36.9], [-8.19, 7.65, 36.15], [-5.72, 7.71, 35.7], [-2.59, 5.91, 34.49], [-0.1, 5.97, 34.04], [-9.83, 5.98, 33.3], [-1.65, 7.65, 32.75], [-4.37, 7.65, 32.35], [-7.1, 5.96, 32.31], [-8.94, 7.66, 31.52], [-11.75, 7.66, 31.14], [-2.12, 5.93, 30.78], [-4.96, 5.94, 30.43], [-6.79, 7.63, 29.65], [-9.52, 5.97, 29.59], [-12.25, 5.96, 29.19], [-4.07, 7.61, 28.61], [-1.41, 7.69, 27.91], [-11.28, 7.66, 27.44]], "relaxed_positions_A": [[-5.26, 8.0, 7.67], [-6.32, 6.37, 7.91], [-0.87, 4.56, 8.12], [-1.85, 7.29, 8.32], [-4.93, 0.52, 8.66], [-6.24, 2.44, 9.28], [-2.92, 5.22, 9.36], [-4.63, 8.92, 9.32], [-1.59, 8.95, 9.36], [-1.43, 0.52, 10.24], [-4.35, 7.11, 10.23], [-5.18, 4.58, 10.61], [-2.19, 3.06, 10.63], [-3.16, 1.29, 10.84], [-6.09, 6.35, 10.86], [-0.83, 8.12, 11.11], [-4.01, 9.7, 11.08], [-4.9, 2.07, 11.46], [-1.69, 5.6, 11.49], [-3.09, 7.67, 12.41], [-6.18, 0.02, 12.38], [-1.54, 3.82, 12.39], [-4.63, 3.82, 12.39], [-4.43, 5.6, 13.32], [-1.34, 2.05, 13.32], [-2.17, 9.7, 13.73], [-5.25, 8.15, 13.73], [-6.18, 6.38, 13.94], [-3.09, 1.28, 13.94], [-4.01, 3.05, 14.14], [-0.92, 4.6, 14.14], [-1.75, 7.15, 14.56], [-4.84, 0.5, 14.56], [-6.18, 2.55, 15.48], [-3.09, 5.1, 15.48], [-4.63, 8.93, 15.48], [-1.54, 8.93, 15.48], [-1.34, 0.5, 16.4], [-4.43, 7.15, 16.4], [-5.25, 4.6, 16.82], [-2.17, 3.05, 16.82], [-3.09, 1.28, 17.03], [-6.18, 6.38, 17.03], [-0.92, 8.15, 17.23], [-4.01, 9.7, 17.23], [-4.84, 2.05, 17.65], [-1.75, 5.6, 17.65], [-3.09, 7.65, 18.57], [-6.18, 0.0, 18.57], [-1.54, 3.83, 18.57], [-4.63, 3.83, 18.57], [-4.43, 5.6, 19.49], [-1.34, 2.05, 19.49], [-2.17, 9.7, 19.91], [-5.25, 8.15, 19.91], [-6.18, 6.38, 20.11], [-3.09, 1.28, 20.11], [-4.01, 3.05, 20.32], [-0.92, 4.6, 20.32], [-1.74, 7.16, 20.73], [-4.85, 0.51, 20.71], [-6.18, 2.56, 21.63], [-3.07, 5.14, 21.65], [-4.64, 8.95, 21.64], [-1.55, 8.93, 21.65], [-1.39, 0.53, 22.52], [-4.4, 7.2, 22.57], [-5.21, 4.64, 22.94], [-2.2, 3.08, 22.95], [-3.15, 1.3, 23.15], [-12.35, 6.39, 23.25], [-0.94, 8.16, 23.42], [-4.06, 9.73, 23.37], [-4.89, 2.05, 23.78], [-1.72, 5.67, 23.92], [-3.11, 7.57, 24.74], [-6.27, 0.02, 24.66], [-1.64, 3.86, 24.75], [-4.68, 3.87, 24.72], [-4.41, 5.62, 25.48], [-1.48, 2.04, 25.45], [-2.43, 9.64, 25.83], [-3.23, 1.24, 26.11], [-4.18, 2.96, 26.39], [-11.44, 8.0, 7.67], [-0.14, 6.37, 7.91], [-7.04, 4.56, 8.12], [-8.02, 7.29, 8.32], [-11.1, 0.52, 8.66], [-0.06, 2.44, 9.28], [-9.1, 5.22, 9.36], [-10.8, 8.92, 9.32], [-7.77, 8.95, 9.36], [-7.6, 0.52, 10.24], [-10.53, 7.11, 10.23], [-11.35, 4.58, 10.61], [-8.37, 3.06, 10.63], [-9.33, 1.29, 10.84], [-12.27, 6.35, 10.86], [-7.01, 8.12, 11.11], [-10.19, 9.7, 11.08], [-11.07, 2.07, 11.46], [-7.87, 5.6, 11.49], [-9.27, 7.67, 12.41], [-12.35, 0.02, 12.38], [-7.71, 3.82, 12.39], [-10.81, 3.82, 12.39], [-10.6, 5.6, 13.32], [-7.52, 2.05, 13.32], [-8.34, 9.7, 13.73], [-11.43, 8.15, 13.73], [0.0, 6.38, 13.94], [-9.26, 1.28, 13.94], [-10.19, 3.05, 14.14], [-7.1, 4.6, 14.14], [-7.92, 7.15, 14.56], [-11.01, 0.5, 14.56], [0.0, 2.55, 15.48], [-9.26, 5.1, 15.48], [-10.81, 8.93, 15.48], [-7.72, 8.93, 15.48], [-7.52, 0.5, 16.4], [-10.6, 7.15, 16.4], [-11.43, 4.6, 16.82], [-8.34, 3.05, 16.82], [-9.26, 1.28, 17.03], [0.0, 6.38, 17.03], [-7.1, 8.15, 17.23], [-10.19, 9.7, 17.23], [-11.01, 2.05, 17.65], [-7.92, 5.6, 17.65], [-9.26, 7.65, 18.57], [0.0, 0.0, 18.57], [-7.72, 3.83, 18.57], [-10.81, 3.83, 18.57], [-10.6, 5.6, 19.49], [-7.52, 2.05, 19.49], [-8.34, 9.7, 19.91], [-11.43, 8.15, 19.91], [0.0, 6.38, 20.11], [-9.26, 1.28, 20.11], [-10.19, 3.05, 20.32], [-7.1, 4.6, 20.32], [-7.92, 7.15, 20.73], [-11.01, 0.49, 20.73], [-12.34, 2.55, 21.64], [-9.27, 5.12, 21.68], [-10.82, 8.92, 21.67], [-7.73, 8.92, 21.65], [-7.55, 0.48, 22.57], [-10.6, 7.16, 22.6], [-11.52, 4.59, 22.97], [-8.42, 3.0, 22.92], [-9.32, 1.23, 23.22], [-6.13, 6.39, 23.19], [-7.09, 8.14, 23.4], [-10.26, 9.68, 23.44], [-11.03, 2.03, 23.84], [-7.82, 5.57, 23.83], [-9.16, 7.64, 24.75], [-0.22, 0.06, 24.64], [-7.52, 3.76, 24.65], [-10.67, 3.88, 24.63], [-10.46, 5.67, 25.35], [-7.25, 2.02, 25.52], [-8.3, 9.65, 26.05], [-8.97, 1.3, 26.32], [-9.53, 3.26, 26.21], [-9.31, 2.56, 42.75], [-6.81, 2.56, 42.3], [-4.19, 2.57, 41.56], [-8.38, 4.26, 41.01], [-11.11, 4.26, 40.63], [-1.48, 2.57, 40.54], [-3.33, 4.27, 39.78], [-6.17, 4.27, 39.41], [-8.87, 2.56, 39.07], [-11.7, 2.56, 38.69], [-1.2, 4.27, 37.92], [-3.93, 2.58, 37.86], [-6.65, 2.57, 37.46], [-10.83, 4.25, 36.92], [-8.19, 4.25, 36.17], [-5.72, 4.31, 35.72], [-2.58, 2.51, 34.5], [-0.1, 2.57, 34.06], [-9.83, 2.58, 33.32], [-1.65, 4.24, 32.77], [-4.37, 4.25, 32.39], [-7.09, 2.52, 32.19], [-8.95, 4.27, 31.53], [-11.77, 4.26, 31.15], [-2.1, 2.57, 30.81], [-4.9, 2.62, 30.42], [-6.78, 4.26, 29.65], [-9.47, 2.55, 29.62], [-12.16, 2.56, 29.18], [-4.1, 4.28, 28.64], [-1.35, 4.26, 27.78], [-11.24, 4.3, 27.52], [-9.31, 9.36, 42.75], [-6.81, 9.37, 42.3], [-4.19, 9.38, 41.56], [-8.38, 0.86, 41.01], [-11.11, 0.86, 40.63], [-1.48, 9.37, 40.54], [-3.33, 0.87, 39.78], [-6.17, 0.87, 39.41], [-8.87, 9.36, 39.07], [-11.7, 9.36, 38.69], [-1.2, 0.87, 37.92], [-3.93, 9.38, 37.86], [-6.65, 9.37, 37.46], [-10.83, 0.85, 36.92], [-8.19, 0.85, 36.17], [-5.72, 0.91, 35.72], [-2.58, 9.31, 34.5], [-0.1, 9.37, 34.06], [-9.83, 9.38, 33.32], [-1.65, 0.84, 32.77], [-4.35, 0.85, 32.31], [-7.09, 9.41, 32.22], [-9.0, 0.87, 31.57], [-11.74, 0.87, 31.16], [-2.1, 9.33, 30.83], [-4.9, 9.3, 30.45], [-6.52, 0.85, 29.29], [-9.46, 9.39, 29.62], [-12.15, 9.35, 29.2], [-4.15, 0.82, 28.62], [-1.43, 0.82, 28.26], [-11.15, 0.86, 27.35], [-9.31, 5.96, 42.75], [-6.81, 5.97, 42.3], [-4.19, 5.98, 41.56], [-8.38, 7.66, 41.01], [-11.11, 7.66, 40.63], [-1.48, 5.97, 40.54], [-3.33, 7.67, 39.78], [-6.17, 7.67, 39.41], [-8.87, 5.96, 39.07], [-11.7, 5.96, 38.69], [-1.2, 7.67, 37.92], [-3.93, 5.98, 37.86], [-6.65, 5.97, 37.46], [-10.83, 7.65, 36.92], [-8.19, 7.65, 36.17], [-5.72, 7.71, 35.72], [-2.58, 5.91, 34.5], [-0.1, 5.97, 34.06], [-9.83, 5.98, 33.32], [-1.65, 7.64, 32.77], [-4.36, 7.64, 32.39], [-7.1, 5.95, 32.29], [-8.94, 7.66, 31.53], [-11.75, 7.66, 31.16], [-2.12, 5.94, 30.8], [-4.94, 5.94, 30.44], [-6.77, 7.64, 29.66], [-9.5, 5.97, 29.6], [-12.23, 5.96, 29.21], [-4.04, 7.64, 28.63], [-1.43, 7.68, 27.95], [-11.25, 7.63, 27.46]], "largest_force_eV_per_A": 0.068}, "notes_on_the_results": {"warnings": ["Alone, the slab of SrAu₂O₄ has states deep in its gap, as a face that isn't fully reconstructed does. Its bare levels, the dipole and the work may therefore be far from a real surface's, and so may the line-up where the crystals hardly bond."]}, "run_times": ["structure search with the learned potential PET-MAD and D3 (264 atoms): 490 s on 16 vCPUs (AMD EPYC).", "r²SCAN+rVV10 potentials and edges of a bulk crystal in our DFT code (14 atoms): 7 s on 16 vCPUs (AMD EPYC).", "HSE06 band edges of a bulk crystal in our DFT code (14 atoms): 14 s on 16 vCPUs (AMD EPYC).", "r²SCAN+rVV10 relaxation of a slab in our DFT code, 3 runs (96 to 264 atoms): 162 to 4,039 s each on 16 vCPUs (Intel Xeon).", "r²SCAN+rVV10 single point of a slab in our DFT code (264 atoms): 1,088 s on 60 vCPUs (Intel Xeon).", "r²SCAN+rVV10 single point of a slab in our DFT code, 2 runs (96 to 168 atoms): 276 to 1,079 s each on 16 vCPUs (Intel Xeon)."]}